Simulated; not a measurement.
{"series": "Adsorption of compounds of Al on Mo(110), with half a layer of O in threefold hollows (2×1)", "what_changes": "the ligands", "about": "These values are gathered from the members' own records, and the series may have further members that aren't given here. A pair of members is compared in the methods that have both. The methods disagree on it if two put it in opposite orders, each by more than any stated margin, and it's otherwise too close to tell if one is within that margin. Signs are counted likewise. A percentage is null where the mean size is within the margin. Agreement between methods doesn't show that they're right.", "quantities": [{"quantity": "adsorption energy, in eV", "methods_and_checks": ["Plane-wave PAW DFT, with one adsorbate in a periodic slab's cell. A learned potential proposed the poses, r²SCAN+rVV10 relaxed the best, and the other functionals took its lowest structure, which they relaxed again on metals and left as it was elsewhere, so another form may be lower in them. Each value is for the lowest structure found in which the adsorbate stays whole, counted from the clean slab and the free adsorbate, and is negative for binding. A member that reacted in every start, or in effect in its lowest structure, is missing. Reactions weren't searched for and no barrier was calculated, so a member with no remark on a lower product may be only metastable too. Members can also differ in their cell, as each one's coverage shows, and unlike surfaces in their slab's thickness and in how fully they're ended."], "members": [{"member": "AlCl3", "note": "0.9 per nm²; Al bonded to the surface's O at 1.78 Å; counted from the monomer, though its vapour can be largely dimers; the search also met a lower product of a reaction, at -2.97 eV in r²SCAN+rVV10; its class is unchecked against measurements", "r²SCAN+rVV10": -2.22, "rev-vdW-DF2": -1.94, "vdW-DF2": -1.67}, {"member": "AlMe2Cl", "note": "0.9 per nm²; Al bonded to the surface's O at 1.83 Å; counted from the monomer, though its vapour can be largely dimers; the search also met a lower product of a reaction, at -2.75 eV in r²SCAN+rVV10; its class is unchecked against measurements", "r²SCAN+rVV10": -2.13, "rev-vdW-DF2": -1.86, "vdW-DF2": -1.55}, {"member": "AlMe3", "note": "0.9 per nm²; Al bonded to the surface's O at 1.85 Å; counted from the monomer, though its vapour can be largely dimers; the search also met a lower product of a reaction, at -2.70 eV in r²SCAN+rVV10; its class is unchecked against measurements", "r²SCAN+rVV10": -1.51, "rev-vdW-DF2": -1.26}, {"member": "AlMe2(OiPr)", "note": "0.9 per nm²; Al bonded to the surface's O at 1.85 Å; counted from the monomer, though its vapour can be largely dimers; the search also met a lower product of a reaction, at -3.25 eV in r²SCAN+rVV10; its class is unchecked against measurements", "r²SCAN+rVV10": -2.54, "rev-vdW-DF2": -2.15, "vdW-DF2": -1.8}, {"member": "AlEt3", "note": "0.9 per nm²; Al bonded to the surface's O at 1.86 Å; counted from the monomer, though its vapour can be largely dimers; the search also met a lower product of a reaction, at -2.99 eV in r²SCAN+rVV10; its class is unchecked against measurements", "r²SCAN+rVV10": -1.83, "rev-vdW-DF2": -1.53, "vdW-DF2": -1.15}], "agreement": {"margin": 0.05, "all methods": {"on_each_member's_sign": {"agree": 5, "disagree": 0}, "on_each_pair's_order": {"agree": 10, "disagree": 0}}, "rev-vdW-DF2 against r²SCAN+rVV10": {"on_each_member's_sign": {"agree": 5, "disagree": 0}, "on_each_pair's_order": {"agree": 10, "disagree": 0}, "mean_difference": 0.298, "mean_absolute_difference_as_percent_of_the_mean_size": 14.6, "mean_absolute_difference_in_changes_between_members_as_percent_of_their_mean_size": 12.7}, "vdW-DF2 against r²SCAN+rVV10": {"on_each_member's_sign": {"agree": 4, "disagree": 0}, "on_each_pair's_order": {"agree": 6, "disagree": 0}, "mean_difference": 0.638, "mean_absolute_difference_as_percent_of_the_mean_size": 29.2, "mean_absolute_difference_in_changes_between_members_as_percent_of_their_mean_size": 30.2}}}]}